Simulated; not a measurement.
{"subject": "Diffusion of the Al interstitial along the coincidence interface of NiAl(110) with Si-terminated 3C-SiC(111)", "series": ["Interstitials diffusing along the coincidence interface of NiAl(110) with Si-terminated 3C-SiC(111), in which the moving element changes", "Diffusion of the Al interstitial along interfaces of NiAl (CsCl type), in which the liner or cap changes"], "method": "Plane-wave PAW r²SCAN, at a cutoff of 480 eV, with no spin–orbit coupling, zero-point energy, tunnelling or entropy. The periodic cell has 232 sites and one defect, 8.1 Å from its images. Its size is fixed, as are the atoms at its second interface, 12.2 Å away through the NiAl and 10.3 Å on the other side. The perfect crystal's cell has 128 sites, and meshes that are about as dense. A learned potential proposed the defect's forms and the hops between them, some of several atoms at once, from 4.5 Å into the NiAl, where heights are negative, to 1.0 Å beyond the interface. An optimiser of ours then relaxed on r²SCAN's forces the forms that might be lowest, and the forms and saddles of the lowest routes, aiming at 0.03 eV/Å, on 3 k-points and with a Gaussian smearing of 0.25 eV. Those runs had no spin. Hops in which atoms pass from site to site in a ring round the cell, or that take an antisite about half its width from the rest of the defect, were left out. Each relaxed hop was traced from end to end, in steps that move no atom by more than about 1 Å, so a short one may have no points but its ends and its top. No frequencies were calculated. Each energy is a single point on 22 k-points, with a search for lower electronic states, extrapolated from a smearing of 0.15 eV. There the program solves a few k-points and interpolates to the rest, and the search's trials take a coarser mesh. The other methods are such single points on r²SCAN's deciding structures, on 22 k-points, scaled to their own volume of NiAl: PBEsol (390 eV, lengths × 0.9993) and RPBE (390 eV, lengths × 1.0186). Lengths, charges and moments are r²SCAN's. A route is a chain of hops that carries the defect on without end, at least partly along the named direction, and its migration barrier is its highest point over that defect's lowest form. Forms with Al on the other element's site, beside an extra atom of that, were sought too, and a barrier counts from one if it's lowest. Hops to them weren't sought systematically, though any that turned up count, and that atom wasn't followed away. The clean interface has the crystal's composition, and a strongly bound defect may mean that a real one doesn't. Each migration barrier counts from the lowest state in its own cell, so where the interface binds the mover it can have a higher one than the crystal and still carry more.", "known_errors": "In random cases without a gap, a second search, twice as hard and on another potential, changed the easiest direction's value by 0.03 eV on average (2% of the mean value), and by over 0.1 eV in 4 of 32, and the other direction's by 0.02 eV on average (1% of the mean value), and by over 0.1 eV in 3 of 32. In tests, mostly of metals' grain boundaries, a new search in a cell of about twice the area changed the easiest direction's value by 0.15 eV on average (8% of the mean value), and by over 0.1 eV in 7 of 12, and the other direction's by 0.13 eV on average (6% of the mean value), and by over 0.1 eV in 3 of 11. One ordered boundary or interface at 0 K isn't a real one, which is more disordered and has many routes.", "lab_check": "This sort missed its lab check, of activation energies along wires' interfaces. Differences between liners or caps were off by 0.39 eV, or 128% of their measured size. Real liners and caps are often amorphous, and ours are crystals.", "clean_interface": {"method": "r²SCAN", "surface_cells_of_wire_and_partner": [10, 14], "angle_between_their_shortest_lattice_vectors_deg": 10.9, "wire_strain_percent": 0, "partner_principal_strains_percent": [1.4, -0.6], "wire_thickness_A": 12.2, "partner_thickness_A": 10.4, "wire_atoms_in_a_full_layer": 20, "wire_atoms_added_at_the_interface": 0, "wires_outer_layers": [{"atoms": 20, "spacing_from_the_partners_first_layer_A": 2.3}], "pairs_across_the_interface": {"Al-C": {"shortest_A": 3.08}, "Al-Si": {"shortest_A": 2.46, "within_2.78_A": {"pairs_per_nm2": 5.2, "mean_A": 2.58}}, "Ni-C": {"shortest_A": 2.21, "within_2.4_A": {"pairs_per_nm2": 0.9, "mean_A": 2.21}}, "Ni-Si": {"shortest_A": 2.33, "within_2.82_A": {"pairs_per_nm2": 11.2, "mean_A": 2.45}}}, "work_of_separation_J_m2": 3.04, "work_of_adhesion_against_a_perfect_face_J_m2": 3.04, "work_of_parting_one_layer_within_the_wire_J_m2": 3.46, "found_by": "learned potentials' searches over translations and the number of the wire's formula units, with the lowest forms relaxed in r²SCAN. The orientation and termination were chosen, and the interface was kept sharp."}, "doubts": ["Some of these results are doubtful; see the notes after them."], "in_the_perfect_crystal": [{"defect": "the Al interstitial", "searched": {"PET-MAD": {"starts": 152, "forms": 9, "paths": 242}, "r²SCAN": {"forms": 5, "paths": 5, "further_tops_looked_at": 36}}, "forms": [{"form": "A", "antisites": ["Al on Ni"], "atoms_between_sites": ["Ni", "Ni"], "Al_atom_farthest_off_a_site": {"neighbours_A": {"Ni": [2.25, 2.65, 2.68, 2.83, 2.87, 2.87], "Al": [2.57, 2.57, 2.58, 2.58, 2.66, 2.66, 2.79, 2.79]}, "next_atom_beyond_those_A": 3.77, "Voronoi_volume_A3": 12.4, "from_the_nearest_Al_site_A": 2.39, "Bader_charge_e": 0.84}, "host_atoms_well_off_their_sites": 3, "over_the_lowest_form_eV": {"r²SCAN": 0.0}}, {"form": "B", "atoms_between_sites": ["Al", "Al"], "Al_atom_farthest_off_a_site": {"neighbours_A": {"Ni": [2.16, 2.16, 2.53, 2.53, 2.53, 2.53], "Al": [2.24, 2.44, 2.44]}, "next_atom_beyond_those_A": 2.87, "Voronoi_volume_A3": 10.5, "from_the_nearest_Al_site_A": 1.12}, "host_atoms_well_off_their_sites": 2, "over_the_lowest_form_eV": {"r²SCAN": 0.22}}, {"form": "C", "antisites": ["Al on Ni"], "atoms_between_sites": ["Ni", "Ni"], "Al_atom_farthest_off_a_site": {"neighbours_A": {"Al": [2.56, 2.56, 2.63, 2.63, 2.63, 2.63, 2.7, 2.7], "Ni": [2.67, 2.67, 2.68, 2.94, 2.95, 2.95, 2.96]}, "next_atom_beyond_those_A": 4.06, "Voronoi_volume_A3": 13.0, "from_the_nearest_Al_site_A": 2.32}, "host_atoms_well_off_their_sites": 3, "over_the_lowest_form_eV": {"r²SCAN": 0.35}}, {"form": "D", "antisites": ["Al on Ni"], "atoms_between_sites": ["Ni", "Ni"], "Al_atom_farthest_off_a_site": {"neighbours_A": {"Al": [2.61, 2.61, 2.61, 2.61, 2.61, 2.61, 2.61, 2.61], "Ni": [2.76, 2.77, 2.79, 2.8, 2.84, 2.84]}, "next_atom_beyond_those_A": 4.05, "Voronoi_volume_A3": 12.8, "from_the_nearest_Al_site_A": 2.45, "Bader_charge_e": 0.05}, "host_atoms_well_off_their_sites": 3, "over_the_lowest_form_eV": {"r²SCAN": 0.42}}, {"form": "E", "antisites": ["Al on Ni"], "atoms_between_sites": ["Ni", "Ni"], "Al_atom_farthest_off_a_site": {"neighbours_A": {"Al": [2.6, 2.6, 2.6, 2.6, 2.61, 2.61, 2.61, 2.61], "Ni": [2.65, 2.65, 2.81, 2.81, 2.83, 2.84]}, "next_atom_beyond_those_A": 4.06, "Voronoi_volume_A3": 12.6, "from_the_nearest_Al_site_A": 2.48, "Bader_charge_e": 0.61}, "host_atoms_well_off_their_sites": 3, "over_the_lowest_form_eV": {"r²SCAN": 0.46}}], "main_hops": [{"hop": 1, "between_forms": ["B", "B"], "atoms_that_move_A": [["Al", 1.69], ["Al", 0.98], ["Al", 0.98]], "Al_at_the_top": {"neighbours_A": {"Ni": [2.07, 2.3, 2.37, 2.56], "Al": [2.27, 2.38, 2.58, 2.69]}, "next_atom_beyond_those_A": 2.73, "Voronoi_volume_A3": 10.9}, "top_over_its_two_ends_eV": {"r²SCAN": [0.15, 0.15]}, "top_over_the_lowest_form_eV": {"r²SCAN": 0.37}}], "lowest_route_in_any_direction": {"hops_in_a_repeat": 2, "repeat_A": 5.73, "highest_hop": 1, "migration_barrier_eV": {"r²SCAN": 0.37, "PBEsol": 0.33, "RPBE": 0.29}}}], "at_the_interface": [{"defect": "the Al interstitial", "searched": {"PET-MAD": {"starts": 396, "forms": 79, "paths": 1058}, "r²SCAN": {"forms": 24, "paths": 21, "further_tops_looked_at": 27}}, "forms": [{"form": "A", "antisites": ["Al on Ni"], "atoms_between_sites": ["Ni"], "Al_atom_farthest_off_a_site": {"height_A": -1.19, "neighbours_A": {"Ni": [2.18, 2.51, 2.79, 2.8], "Al": [2.48, 2.55, 2.56, 2.78, 2.84, 2.86], "Si": [2.63]}, "next_atom_beyond_those_A": 3.35, "Voronoi_volume_A3": 13.4, "from_the_nearest_Al_site_A": 2.16}, "host_atoms_well_off_their_sites": 2, "over_the_lowest_form_eV": {"r²SCAN": 0.0}}, {"form": "B", "antisites": ["Al on Ni"], "atoms_between_sites": ["Ni"], "Al_atom_farthest_off_a_site": {"height_A": -1.06, "neighbours_A": {"Ni": [2.2, 2.47, 2.87], "Al": [2.53, 2.56, 2.6, 2.76, 2.83, 2.92], "Si": [2.68]}, "next_atom_beyond_those_A": 2.94, "Voronoi_volume_A3": 13.7, "from_the_nearest_Al_site_A": 2.1, "Bader_charge_e": 1.19}, "host_atoms_well_off_their_sites": 2, "over_the_lowest_form_eV": {"r²SCAN": 0.1}}, {"form": "C", "antisites": ["Al on Ni"], "atoms_between_sites": ["Ni"], "Al_atom_farthest_off_a_site": {"height_A": -1.11, "neighbours_A": {"Ni": [2.2, 2.5, 2.87, 2.91], "Al": [2.51, 2.53, 2.55, 2.77, 2.83, 2.87], "Si": [2.65]}, "next_atom_beyond_those_A": 3.13, "Voronoi_volume_A3": 13.4, "from_the_nearest_Al_site_A": 2.23, "Bader_charge_e": 1.07}, "host_atoms_well_off_their_sites": 2, "over_the_lowest_form_eV": {"r²SCAN": 0.15}}, {"form": "D", "antisites": ["Al on Ni"], "atoms_between_sites": ["Ni"], "Al_atom_farthest_off_a_site": {"height_A": -1.05, "neighbours_A": {"Ni": [2.52, 2.57, 2.96, 3.06], "Al": [2.59, 2.6, 2.62, 2.69, 2.72, 2.72], "Si": [2.76, 2.78, 3.09]}, "next_atom_beyond_those_A": 3.24, "Voronoi_volume_A3": 14.0, "from_the_nearest_Al_site_A": 2.45}, "host_atoms_well_off_their_sites": 2, "over_the_lowest_form_eV": {"r²SCAN": 0.36}}, {"form": "E", "atoms_between_sites": ["Al"], "Al_atom_farthest_off_a_site": {"height_A": -0.18, "neighbours_A": {"C": [2.03], "Ni": [2.15, 2.17], "Si": [2.34, 2.39, 2.4], "Al": [2.41, 2.6]}, "next_atom_beyond_those_A": 2.91, "Voronoi_volume_A3": 11.2, "from_the_nearest_Al_site_A": 2.05, "Bader_charge_e": 2.0}, "host_atoms_well_off_their_sites": 1, "over_the_lowest_form_eV": {"r²SCAN": 0.41}}, {"form": "F", "antisites": ["Al on Ni"], "atoms_between_sites": ["Ni"], "Al_atom_farthest_off_a_site": {"height_A": -1.11, "neighbours_A": {"Ni": [2.26, 2.69, 2.92, 2.97], "Al": [2.59, 2.64, 2.67, 2.68, 2.75, 2.93], "Si": [2.82, 2.98]}, "next_atom_beyond_those_A": 3.18, "Voronoi_volume_A3": 14.6, "from_the_nearest_Al_site_A": 2.29}, "host_atoms_well_off_their_sites": 2, "over_the_lowest_form_eV": {"r²SCAN": 0.45}}, {"form": "G", "antisites": ["Al on Ni"], "atoms_between_sites": ["Ni", "Ni"], "Al_atom_farthest_off_a_site": {"height_A": -1.21, "neighbours_A": {"Ni": [2.2, 2.36, 2.7], "Al": [2.51, 2.6, 2.63, 2.7, 2.71, 2.8]}, "next_atom_beyond_those_A": 2.93, "Voronoi_volume_A3": 13.3, "from_the_nearest_Al_site_A": 2.22}, "host_atoms_well_off_their_sites": 3, "over_the_lowest_form_eV": {"r²SCAN": 0.48}}, {"form": "H", "atoms_between_sites": ["Al"], "Al_atom_farthest_off_a_site": {"height_A": -0.22, "neighbours_A": {"C": [2.05], "Ni": [2.16, 2.19], "Si": [2.34, 2.41, 2.43], "Al": [2.38]}, "next_atom_beyond_those_A": 2.72, "Voronoi_volume_A3": 11.5, "from_the_nearest_Al_site_A": 1.76, "Bader_charge_e": 2.0}, "host_atoms_well_off_their_sites": 1, "over_the_lowest_form_eV": {"r²SCAN": 0.55}}, {"form": "I", "antisites": ["Al on Ni"], "atoms_between_sites": ["Ni"], "Al_atom_farthest_off_a_site": {"height_A": -1.25, "neighbours_A": {"Ni": [2.19, 2.5, 2.72], "Al": [2.58, 2.59, 2.61, 2.62, 2.77], "Si": [2.8]}, "next_atom_beyond_those_A": 2.96, "Voronoi_volume_A3": 13.8, "from_the_nearest_Al_site_A": 2.16}, "host_atoms_well_off_their_sites": 2, "over_the_lowest_form_eV": {"r²SCAN": 0.86}}, {"form": "J", "antisites": ["Al on Ni"], "atoms_between_sites": ["Ni"], "Al_atom_farthest_off_a_site": {"height_A": -1.21, "neighbours_A": {"Ni": [2.21, 2.5, 2.74, 2.77], "Al": [2.47, 2.56, 2.62, 2.73, 2.77]}, "next_atom_beyond_those_A": 2.99, "Voronoi_volume_A3": 13.6, "from_the_nearest_Al_site_A": 2.16, "Bader_charge_e": 1.04}, "host_atoms_well_off_their_sites": 2, "over_the_lowest_form_eV": {"r²SCAN": 0.88}}, {"form": "K", "atoms_between_sites": ["Al", "Ni", "Ni", "Ni"], "Al_atom_farthest_off_a_site": {"height_A": -0.17, "neighbours_A": {"C": [2.03], "Ni": [2.15, 2.16], "Si": [2.31, 2.39, 2.44], "Al": [2.43, 2.55]}, "next_atom_beyond_those_A": 2.92, "Voronoi_volume_A3": 11.1, "from_the_nearest_Al_site_A": 2.15, "Bader_charge_e": 1.99}, "host_atoms_well_off_their_sites": 3, "over_the_lowest_form_eV": {"r²SCAN": 0.95}}, {"form": "L", "atoms_between_sites": ["Al", "Al", "Ni", "Ni", "Ni"], "Al_atom_farthest_off_a_site": {"height_A": -1.2, "neighbours_A": {"Ni": [2.16, 2.38, 2.4], "Al": [2.44, 2.49, 2.58, 2.83]}, "next_atom_beyond_those_A": 2.87, "Voronoi_volume_A3": 13.2, "from_the_nearest_Al_site_A": 1.43, "Bader_charge_e": 1.44}, "host_atoms_well_off_their_sites": 5, "over_the_lowest_form_eV": {"r²SCAN": 1.23}}, {"form": "M", "antisites": ["Al on Ni", "Ni on Al"], "atoms_between_sites": ["Al", "Ni"], "Al_atom_farthest_off_a_site": {"height_A": -0.72, "neighbours_A": {"Ni": [2.18, 2.7, 2.71], "C": [2.46], "Si": [2.51, 2.7, 2.74], "Al": [2.53, 2.59, 2.68, 2.85, 2.88]}, "next_atom_beyond_those_A": 3.18, "Voronoi_volume_A3": 12.9, "from_the_nearest_Al_site_A": 2.26, "Bader_charge_e": 1.53}, "host_atoms_well_off_their_sites": 4, "over_the_lowest_form_eV": {"r²SCAN": 1.31}}, {"form": "N", "antisites": ["Al on Ni"], "atoms_between_sites": ["Ni", "Ni"], "Al_atom_farthest_off_a_site": {"height_A": -0.33, "neighbours_A": {"Ni": [2.13, 2.39], "C": [2.17], "Si": [2.37, 2.38], "Al": [2.44, 2.51]}, "next_atom_beyond_those_A": 2.76, "Voronoi_volume_A3": 11.8, "from_the_nearest_Al_site_A": 2.18, "Bader_charge_e": 1.83}, "host_atoms_well_off_their_sites": 2, "over_the_lowest_form_eV": {"r²SCAN": 1.42}}, {"form": "O", "atoms_between_sites": ["Al", "Al", "Ni", "Ni"], "Al_atom_farthest_off_a_site": {"height_A": -0.52, "neighbours_A": {"Ni": [2.24, 2.36, 2.51, 2.61], "C": [2.34], "Al": [2.39, 2.43], "Si": [2.42, 2.49]}, "next_atom_beyond_those_A": 2.89, "Voronoi_volume_A3": 11.5, "from_the_nearest_Al_site_A": 1.38, "Bader_charge_e": 1.94}, "host_atoms_well_off_their_sites": 3, "over_the_lowest_form_eV": {"r²SCAN": 1.44}}, {"form": "P", "atoms_between_sites": ["Al", "Al"], "Al_atom_farthest_off_a_site": {"height_A": -0.21, "neighbours_A": {"C": [2.04], "Ni": [2.21, 2.56, 2.64], "Al": [2.31, 2.37], "Si": [2.32, 2.44, 2.48]}, "next_atom_beyond_those_A": 3.35, "Voronoi_volume_A3": 11.2, "from_the_nearest_Al_site_A": 1.57}, "host_atoms_well_off_their_sites": 1, "over_the_lowest_form_eV": {"r²SCAN": 1.53}}], "main_hops": [{"hop": 1, "between_forms": ["J", "C"], "atoms_that_move_A": [["Al", 2.54], ["Al", 2.4], ["Ni", 1.93], ["Ni", 1.87]], "Al_at_the_top": {"height_A": -1.23, "neighbours_A": {"Ni": [2.24, 2.37, 2.6], "Al": [2.55, 2.56, 2.59, 2.83], "Si": [2.56]}, "next_atom_beyond_those_A": 3.07, "Voronoi_volume_A3": 14.1}, "top_over_its_two_ends_eV": {"r²SCAN": [0.28, 1.01]}, "top_over_the_lowest_form_eV": {"r²SCAN": 1.16}}, {"hop": 2, "between_forms": ["H", "J"], "atoms_that_move_A": [["Ni", 1.83], ["Al", 1.57], ["Al", 1.41]], "Ni_at_the_top": {"height_A": -0.77, "neighbours_A": {"Al": [2.21, 2.24, 2.28, 2.43], "Si": [2.22], "Ni": [2.31]}, "next_atom_beyond_those_A": 2.87, "Voronoi_volume_A3": 11.9}, "top_over_its_two_ends_eV": {"r²SCAN": [0.68, 0.35]}, "top_over_the_lowest_form_eV": {"r²SCAN": 1.23}}, {"hop": 3, "between_forms": ["E", "F"], "atoms_that_move_A": [["Al", 2.21], ["Ni", 2.04], ["Al", 1.86]], "Al_at_the_top": {"height_A": -0.9, "neighbours_A": {"Ni": [2.22, 2.4, 2.62], "Al": [2.42, 2.57, 2.83, 2.86], "Si": [2.64, 2.78]}, "next_atom_beyond_those_A": 2.92, "Voronoi_volume_A3": 13.6}, "top_over_its_two_ends_eV": {"r²SCAN": [0.98, 0.93]}, "top_over_the_lowest_form_eV": {"r²SCAN": 1.38}}, {"hop": 4, "between_forms": ["F", "H"], "atoms_that_move_A": [["Ni", 2.07], ["Al", 1.76], ["Al", 1.54]], "Ni_at_the_top": {"height_A": -0.63, "neighbours_A": {"Al": [2.19, 2.2, 2.24], "Si": [2.2]}, "next_atom_beyond_those_A": 2.57, "Voronoi_volume_A3": 11.9}, "top_over_its_two_ends_eV": {"r²SCAN": [0.97, 0.86]}, "top_over_the_lowest_form_eV": {"r²SCAN": 1.42}}, {"hop": 5, "between_forms": ["P", "O"], "atoms_that_move_A": [["Al", 1.6], ["Al", 1.38], ["Al", 0.9], ["Ni", 0.8]], "Al_at_the_top": {"height_A": -1.16, "neighbours_A": {"Ni": [2.18, 2.38, 2.5, 2.78], "Al": [2.43, 2.47, 2.71, 2.8], "Si": [2.56]}, "next_atom_beyond_those_A": 3.03, "Voronoi_volume_A3": 12.9, "Bader_charge_e": 1.75}, "top_over_its_two_ends_eV": {"r²SCAN": [0.16, 0.25]}, "top_over_the_lowest_form_eV": {"r²SCAN": 1.69}}, {"hop": 6, "between_forms": ["L", "N"], "atoms_that_move_A": [["Al", 1.87], ["Ni", 1.43], ["Ni", 1.39], ["Al", 1.0], ["Ni", 0.95], ["Al", 0.81]], "Al_at_the_top": {"height_A": -0.36, "neighbours_A": {"Ni": [2.14, 2.34], "C": [2.27], "Si": [2.35, 2.41], "Al": [2.4, 2.57]}, "next_atom_beyond_those_A": 2.79, "Voronoi_volume_A3": 12.1, "Bader_charge_e": 1.75}, "top_over_its_two_ends_eV": {"r²SCAN": [0.55, 0.37]}, "top_over_the_lowest_form_eV": {"r²SCAN": 1.78}}, {"hop": 7, "between_forms": ["M", "N"], "atoms_that_move_A": [["Ni", 2.05], ["Al", 1.46], ["Ni", 1.19], ["Ni", 0.9]], "Ni_at_the_top": {"height_A": -1.24, "neighbours_A": {"Al": [2.25, 2.29, 2.37, 2.81], "Ni": [2.3, 2.54, 2.61]}, "next_atom_beyond_those_A": 2.85, "Voronoi_volume_A3": 12.9}, "top_over_its_two_ends_eV": {"r²SCAN": [0.59, 0.48]}, "top_over_the_lowest_form_eV": {"r²SCAN": 1.89}}, {"hop": 8, "between_forms": ["I", "K"], "atoms_that_move_A": [["Al", 2.28], ["Al", 2.15], ["Ni", 2.01], ["Ni", 0.92]], "Al_at_the_top": {"height_A": -0.96, "neighbours_A": {"Ni": [2.23, 2.34, 2.57], "Al": [2.41, 2.56], "Si": [2.62, 2.86]}, "next_atom_beyond_those_A": 2.87, "Voronoi_volume_A3": 13.5}, "top_over_its_two_ends_eV": {"r²SCAN": [1.07, 0.97]}, "top_over_the_lowest_form_eV": {"r²SCAN": 1.93}}], "lowest_route_along_[001]": {"hops_in_a_repeat": 15, "repeat_A": {"[001]": 14.32, "[1-10]": 8.1}, "highest_hop": 8, "migration_barrier_eV": {"r²SCAN": 1.93, "PBEsol": 1.8, "RPBE": 1.63}}, "lowest_route_along_[1-10]": {"hops_in_a_repeat": 5, "repeat_A": {"[001]": 0.0, "[1-10]": 8.1}, "highest_hop": 4, "migration_barrier_eV": {"r²SCAN": 1.42, "PBEsol": 1.38, "RPBE": 1.18}}}], "result": {"in the perfect crystal": {"migration_barrier_eV": {"r²SCAN": 0.37, "PBEsol": 0.33, "RPBE": 0.29}}, "along [001]": {"migration_barrier_eV": {"r²SCAN": 1.93, "PBEsol": 1.8, "RPBE": 1.63}}, "along [1-10]": {"migration_barrier_eV": {"r²SCAN": 1.42, "PBEsol": 1.38, "RPBE": 1.18}}, "segregation_energy_eV_negative_if_bound": {"r²SCAN": -3.8, "PBEsol": -3.74, "RPBE": -3.44}, "easiest_top_over_the_lowest_state_in_the_perfect_crystal_eV": {"r²SCAN": -2.38, "PBEsol": -2.36, "RPBE": -2.25}, "easiest_direction_less_the_perfect_crystal_eV": {"r²SCAN": 1.04, "PBEsol": 1.05, "RPBE": 0.89}, "agreement": "The methods agree on the sign. In r²SCAN, PBEsol and RPBE the migration barrier is higher along the interface. They span 0.16 eV, or 15% of the largest.", "with_the_segregation_energy_counted": {"about": "That difference plus the segregation energy is the change in the activation energy of the flux that this defect carries, while it's dilute and in equilibrium with the perfect crystal. A strongly bound one soon fills its sites, and then gains less. Another defect may carry more.", "easiest_direction_less_the_perfect_crystal_eV": {"r²SCAN": -2.75, "PBEsol": -2.69, "RPBE": -2.54}, "agreement": "The methods agree on the sign. In r²SCAN, PBEsol and RPBE that flux has a lower activation energy along the interface. They span 0.21 eV, or 8% of the largest."}, "log10_rates": {"about": "The common logarithm of (kT/h) exp(−E/kT), per second, with that migration barrier as E. The prefactor is assumed, and entropies and correlation are left out, so it may be off by a few powers of ten. It's for a defect that is already there.", "at_100_C": {"easiest direction": {"r²SCAN": -6.3, "PBEsol": -5.7, "RPBE": -3.0, "spread": 3.3}, "perfect crystal": {"r²SCAN": 7.9, "PBEsol": 8.4, "RPBE": 9.0, "spread": 1.1}}, "at_400_C": {"easiest direction": {"r²SCAN": 2.5, "PBEsol": 2.8, "RPBE": 4.3, "spread": 1.8}, "perfect crystal": {"r²SCAN": 10.4, "PBEsol": 10.7, "RPBE": 11.0, "spread": 0.6}}}}, "structures": {"of": "the Al interstitial, at the interface, relaxed in r²SCAN", "cell_A": [[0.0, 8.0993, 0.0], [-14.3177, 0.0, 0.0], [-0.8607, 0.5559, 22.5271]], "interface_at_z_A": 11.26, "symbols": "Ni Ni Ni Ni Ni Ni Ni Ni Ni Ni Si Si Si Si Si Si Si Si Si Si Si Si Si Si C C C C C C C C C C C C C C Al Al Al Al Al Al Al Al Al Al Ni Ni Ni Ni Ni Ni Ni Ni Ni Ni Ni Ni Ni Ni Ni Ni Ni Ni Ni Ni Ni Ni Ni Ni Ni Ni Ni Ni Ni Ni Ni Ni Ni Ni Ni Ni Ni Ni Ni Ni Ni Ni Ni Ni Ni Ni Ni Ni Ni Ni Si Si Si Si Si Si Si Si Si Si Si Si Si Si C C C C C C C C C C C C C C Si Si Si Si Si Si Si Si Si Si Si Si Si Si C C C C C C C C C C C C C C Si Si Si Si Si Si Si Si Si Si Si Si Si Si C C C C C C C C C C C C C C Al Al Al Al Al Al Al Al Al Al Al Al Al Al Al Al Al Al Al Al Al Al Al Al Al Al Al Al Al Al Al Al Al Al Al Al Al Al Al Al Al Al Al Al Al Al Al Al Al Al Al", "lowest_form_A": [[3.3, -7.8, 0.06], [3.07, -3.89, 0.06], [5.9, -7.74, 0.18], [5.03, -3.13, 22.41], [8.5, -7.68, 0.1], [8.68, -3.48, 0.05], [10.6, -7.08, 22.41], [11.54, -3.57, 0.05], [-0.55, -7.27, 22.4], [0.19, -3.8, 0.05], [12.34, -2.33, 19.96], [1.07, -2.9, 19.98], [4.13, -3.46, 20.0], [7.25, -4.01, 20.0], [10.3, -4.6, 19.94], [13.34, -5.19, 19.94], [2.07, -5.78, 19.99], [5.16, -6.37, 20.08], [8.26, -6.94, 20.05], [11.32, -7.52, 19.98], [0.05, 0.02, 19.97], [3.09, -0.55, 20.0], [6.19, -1.16, 19.96], [9.28, -1.75, 19.97], [-0.62, -3.47, 20.56], [2.45, -4.05, 20.63], [5.53, -4.59, 20.65], [8.61, -5.18, 20.53], [11.64, -5.78, 20.58], [0.36, -6.33, 20.63], [3.43, -6.91, 20.68], [6.54, -7.54, 20.73], [9.64, 0.0, 20.66], [12.68, -0.56, 20.57], [1.4, -1.14, 20.51], [4.49, -1.73, 20.64], [7.57, -2.28, 20.61], [10.65, -2.88, 20.56], [3.6, -5.19, 22.38], [4.56, -1.76, 0.01], [6.37, -5.08, 22.5], [7.32, -1.6, 0.0], [9.15, -5.04, 22.47], [9.3, -0.97, 22.52], [12.08, -5.1, 22.45], [12.23, -1.12, 22.46], [0.71, -5.25, 22.44], [0.87, -1.23, 22.45], [3.05, -5.79, 1.97], [3.08, -1.72, 1.92], [5.85, -5.73, 1.97], [5.9, -1.66, 2.02], [8.66, -5.66, 1.93], [8.71, -1.61, 2.02], [11.54, -5.68, 1.87], [11.63, -1.64, 1.92], [0.14, -5.74, 1.92], [0.22, -1.69, 1.85], [3.03, -3.73, 3.98], [3.01, -7.74, 4.01], [5.87, -3.71, 4.0], [5.87, -7.76, 4.12], [8.72, -3.69, 3.97], [8.75, -7.78, 4.01], [11.6, -3.7, 3.95], [11.62, -7.77, 3.86], [0.17, -3.72, 3.94], [0.16, -7.74, 3.86], [2.98, -1.69, 6.03], [3.0, -5.75, 6.04], [5.84, -1.68, 6.09], [5.88, -5.78, 6.07], [8.82, -1.7, 5.94], [8.78, -5.78, 6.04], [11.64, -1.72, 5.95], [11.62, -5.74, 6.0], [0.14, -1.72, 5.97], [0.12, -5.74, 5.95], [2.92, -7.75, 8.04], [2.95, -3.75, 8.04], [5.94, -7.86, 8.13], [5.93, -3.74, 8.15], [8.88, -7.8, 8.0], [8.82, -3.78, 8.02], [11.66, -7.87, 7.9], [11.64, -3.7, 7.9], [0.07, -7.72, 7.94], [0.07, -3.77, 7.94], [2.78, -5.75, 10.04], [2.65, -1.6, 9.98], [5.69, -5.91, 10.07], [4.52, -1.76, 11.3], [9.09, -5.84, 10.24], [8.83, -1.72, 10.0], [11.67, -5.84, 10.82], [11.72, -1.8, 10.04], [0.0, -5.69, 10.04], [0.08, -1.66, 10.31], [3.08, -0.6, 12.53], [6.18, -1.16, 12.63], [9.18, -1.75, 12.32], [12.26, -2.31, 12.32], [1.02, -2.85, 12.4], [4.11, -3.52, 12.61], [7.16, -4.04, 12.5], [10.21, -4.67, 12.45], [13.37, -5.24, 12.37], [2.11, -5.8, 12.32], [5.18, -6.36, 12.37], [8.24, -6.92, 12.44], [11.29, -7.55, 12.47], [0.04, -0.09, 12.41], [4.45, -1.74, 13.25], [7.54, -2.31, 13.14], [10.57, -2.9, 13.0], [13.64, -3.48, 13.01], [2.38, -4.06, 13.06], [5.49, -4.65, 13.15], [8.53, -5.2, 13.12], [11.63, -5.79, 13.05], [0.4, -6.41, 13.0], [3.46, -6.94, 13.05], [6.53, -7.5, 13.09], [9.58, -0.02, 13.04], [12.65, -0.6, 13.06], [1.4, -1.17, 13.13], [1.4, -1.17, 15.0], [4.47, -1.74, 15.07], [7.54, -2.32, 15.01], [10.59, -2.9, 14.92], [13.66, -3.48, 14.92], [2.4, -4.06, 14.97], [5.49, -4.64, 15.02], [8.55, -5.21, 15.0], [11.63, -5.79, 14.95], [0.38, -6.38, 14.92], [3.45, -6.94, 14.96], [6.52, -7.51, 14.99], [9.58, -0.01, 14.94], [12.65, -0.6, 14.95], [2.76, -2.32, 15.63], [5.84, -2.89, 15.64], [8.91, -3.47, 15.59], [11.96, -4.05, 15.54], [0.71, -4.64, 15.55], [3.78, -5.2, 15.61], [6.86, -5.78, 15.64], [9.93, -6.37, 15.57], [13.0, -6.95, 15.55], [1.75, -7.52, 15.58], [4.82, 0.02, 15.62], [7.89, -0.57, 15.6], [10.95, -1.16, 15.56], [-0.3, -1.74, 15.57], [-0.3, -1.74, 17.46], [2.76, -2.32, 17.5], [5.85, -2.9, 17.51], [8.92, -3.47, 17.48], [11.97, -4.04, 17.43], [0.72, -4.63, 17.45], [3.79, -5.21, 17.51], [6.87, -5.79, 17.53], [9.93, -6.37, 17.47], [12.99, -6.94, 17.44], [1.74, -7.52, 17.47], [4.82, 0.02, 17.51], [7.9, -0.57, 17.48], [10.96, -1.16, 17.45], [1.07, -2.9, 18.08], [4.15, -3.46, 18.12], [7.22, -4.04, 18.11], [10.29, -4.62, 18.05], [13.33, -5.2, 18.05], [2.08, -5.78, 18.1], [5.16, -6.35, 18.17], [8.23, -6.94, 18.13], [11.3, -7.52, 18.08], [0.04, 0.02, 18.07], [3.12, -0.56, 18.11], [6.19, -1.14, 18.1], [9.26, -1.72, 18.08], [12.32, -2.31, 18.06], [4.48, -3.73, 1.98], [4.48, -7.77, 2.09], [7.27, -3.67, 1.98], [7.28, -7.72, 2.11], [10.14, -3.65, 1.97], [10.13, -7.69, 1.93], [13.04, -3.69, 1.94], [13.04, -7.73, 1.82], [1.62, -3.74, 1.97], [1.63, -7.78, 1.9], [4.44, -1.7, 4.04], [4.45, -5.73, 4.03], [7.29, -1.69, 4.05], [7.31, -5.72, 4.03], [10.2, -1.67, 3.94], [10.16, -5.73, 3.96], [13.07, -1.68, 3.91], [13.01, -5.74, 3.92], [1.6, -1.69, 3.95], [1.59, -5.74, 3.96], [4.42, -7.78, 6.08], [4.45, -3.72, 6.06], [7.34, -7.77, 6.05], [7.31, -3.75, 6.03], [10.23, -7.77, 5.94], [10.17, -3.75, 5.95], [13.04, -7.78, 5.88], [13.04, -3.73, 5.92], [1.54, -7.77, 5.96], [1.58, -3.72, 5.98], [4.41, -5.77, 8.05], [4.36, -1.72, 8.1], [7.35, -5.79, 8.06], [7.47, -1.74, 7.87], [10.26, -5.79, 8.08], [10.24, -1.74, 7.99], [12.98, -5.76, 8.03], [13.08, -1.71, 8.02], [1.49, -5.74, 7.99], [1.47, -1.7, 7.99], [4.34, -3.78, 10.04], [4.32, -7.81, 10.06], [7.49, -4.02, 10.06], [7.55, -7.6, 10.02], [10.28, -3.75, 9.97], [10.33, -7.87, 9.99], [12.98, -3.77, 9.97], [13.01, -7.77, 9.99], [1.46, -3.7, 9.97], [1.42, -7.72, 9.98], [6.32, -1.75, 10.07]], "top_of_the_easiest_route_A": [[3.3, -7.8, 0.06], [3.07, -3.89, 0.06], [5.9, -7.74, 0.18], [5.03, -3.13, 22.41], [8.5, -7.68, 0.1], [8.68, -3.48, 0.05], [10.6, -7.08, 22.41], [11.54, -3.57, 0.05], [-0.55, -7.27, 22.4], [0.19, -3.8, 0.05], [12.34, -2.33, 19.96], [1.07, -2.9, 19.98], [4.13, -3.46, 20.0], [7.25, -4.01, 20.0], [10.3, -4.6, 19.94], [13.34, -5.19, 19.94], [2.07, -5.78, 19.99], [5.16, -6.37, 20.08], [8.26, -6.94, 20.05], [11.32, -7.52, 19.98], [0.05, 0.02, 19.97], [3.09, -0.55, 20.0], [6.19, -1.16, 19.96], [9.28, -1.75, 19.97], [-0.62, -3.47, 20.56], [2.45, -4.05, 20.63], [5.53, -4.59, 20.65], [8.61, -5.18, 20.53], [11.64, -5.78, 20.58], [0.36, -6.33, 20.63], [3.43, -6.91, 20.68], [6.54, -7.54, 20.73], [9.64, 0.0, 20.66], [12.68, -0.56, 20.57], [1.4, -1.14, 20.51], [4.49, -1.73, 20.64], [7.57, -2.28, 20.61], [10.65, -2.88, 20.56], [3.6, -5.19, 22.38], [4.56, -1.76, 0.01], [6.37, -5.08, 22.5], [7.32, -1.6, 0.0], [9.15, -5.04, 22.47], [9.3, -0.97, 22.52], [12.08, -5.1, 22.45], [12.23, -1.12, 22.46], [0.71, -5.25, 22.44], [0.87, -1.23, 22.45], [3.06, -5.78, 1.97], [3.09, -1.72, 1.92], [5.85, -5.72, 1.97], [5.9, -1.65, 2.03], [8.66, -5.67, 1.94], [8.71, -1.6, 2.03], [11.54, -5.68, 1.87], [11.62, -1.64, 1.92], [0.15, -5.74, 1.91], [0.22, -1.69, 1.85], [3.04, -3.73, 3.99], [3.02, -7.74, 4.0], [5.88, -3.71, 4.05], [5.87, -7.78, 4.12], [8.72, -3.68, 4.03], [8.74, -7.77, 3.99], [11.6, -3.68, 3.97], [11.64, -7.77, 3.85], [0.18, -3.72, 3.94], [0.17, -7.73, 3.85], [2.98, -1.66, 6.04], [3.02, -5.72, 6.04], [5.86, -1.68, 6.1], [5.88, -5.79, 6.12], [8.8, -1.68, 5.98], [8.79, -5.8, 5.97], [11.66, -1.73, 5.96], [11.62, -5.7, 5.99], [0.17, -1.7, 5.98], [0.12, -5.71, 5.94], [2.91, -7.62, 8.0], [2.96, -3.7, 8.07], [5.87, -7.76, 8.08], [5.84, -3.6, 8.18], [9.0, -7.88, 7.93], [8.48, -3.82, 8.52], [11.7, -7.85, 7.87], [11.72, -3.7, 7.9], [0.1, -7.67, 7.92], [0.12, -3.71, 7.94], [2.67, -5.62, 10.01], [2.85, -1.44, 10.15], [6.15, -6.86, 10.63], [5.67, -1.23, 10.07], [8.84, -5.98, 10.13], [9.34, -1.72, 10.05], [11.64, -5.8, 10.88], [11.82, -1.77, 10.05], [0.01, -5.62, 10.04], [0.15, -1.57, 10.33], [3.08, -0.66, 12.42], [6.07, -1.15, 12.42], [9.26, -1.73, 12.35], [12.27, -2.31, 12.33], [1.02, -2.86, 12.43], [4.1, -3.5, 12.5], [7.13, -4.1, 12.57], [10.23, -4.65, 12.48], [13.38, -5.23, 12.38], [2.1, -5.8, 12.32], [5.14, -6.37, 12.52], [8.19, -6.92, 12.39], [11.29, -7.54, 12.48], [0.04, -0.1, 12.42], [4.45, -1.76, 13.14], [7.51, -2.3, 13.05], [10.59, -2.9, 13.05], [13.64, -3.48, 13.03], [2.38, -4.06, 13.06], [5.45, -4.64, 13.18], [8.54, -5.21, 13.11], [11.64, -5.79, 13.06], [0.4, -6.41, 13.01], [3.43, -6.98, 13.05], [6.52, -7.54, 13.11], [9.56, 0.01, 13.04], [12.64, -0.6, 13.07], [1.4, -1.17, 13.14], [1.4, -1.17, 15.0], [4.46, -1.74, 15.0], [7.53, -2.31, 14.96], [10.59, -2.9, 14.94], [13.66, -3.48, 14.93], [2.4, -4.06, 14.96], [5.47, -4.64, 15.04], [8.55, -5.22, 15.0], [11.63, -5.79, 14.96], [0.38, -6.38, 14.92], [3.43, -6.96, 14.96], [6.51, -7.53, 14.99], [9.57, -0.0, 14.95], [12.65, -0.6, 14.96], [2.77, -2.33, 15.61], [5.84, -2.89, 15.61], [8.89, -3.46, 15.57], [11.96, -4.05, 15.55], [0.7, -4.64, 15.56], [3.77, -5.22, 15.61], [6.85, -5.79, 15.63], [9.92, -6.37, 15.58], [12.99, -6.95, 15.55], [1.74, -7.52, 15.59], [4.81, 0.01, 15.6], [7.88, -0.58, 15.59], [10.94, -1.16, 15.56], [-0.31, -1.74, 15.58], [-0.3, -1.74, 17.47], [2.77, -2.32, 17.49], [5.84, -2.89, 17.49], [8.91, -3.46, 17.47], [11.97, -4.04, 17.44], [0.71, -4.63, 17.45], [3.78, -5.21, 17.51], [6.86, -5.79, 17.53], [9.93, -6.37, 17.48], [12.99, -6.94, 17.45], [1.74, -7.52, 17.48], [4.81, 0.01, 17.49], [7.89, -0.57, 17.48], [10.95, -1.15, 17.46], [1.07, -2.9, 18.08], [4.15, -3.47, 18.11], [7.21, -4.04, 18.1], [10.28, -4.62, 18.05], [13.33, -5.2, 18.06], [2.08, -5.78, 18.11], [5.16, -6.36, 18.17], [8.23, -6.95, 18.13], [11.29, -7.51, 18.08], [0.04, 0.02, 18.07], [3.12, -0.57, 18.11], [6.19, -1.14, 18.1], [9.26, -1.72, 18.08], [12.32, -2.3, 18.06], [4.49, -3.72, 1.99], [4.48, -7.77, 2.09], [7.28, -3.67, 2.0], [7.27, -7.71, 2.1], [10.13, -3.65, 1.99], [10.14, -7.69, 1.93], [13.04, -3.69, 1.95], [13.05, -7.73, 1.82], [1.63, -3.74, 1.97], [1.64, -7.78, 1.9], [4.44, -1.7, 4.04], [4.47, -5.73, 4.05], [7.29, -1.69, 4.06], [7.29, -5.72, 4.04], [10.2, -1.67, 3.96], [10.18, -5.72, 3.95], [13.09, -1.67, 3.91], [13.02, -5.73, 3.91], [1.61, -1.68, 3.95], [1.6, -5.74, 3.96], [4.42, -7.75, 6.07], [4.46, -3.71, 6.08], [7.34, -7.8, 6.06], [7.34, -3.74, 6.14], [10.26, -7.77, 5.9], [10.14, -3.74, 6.02], [13.06, -7.76, 5.87], [13.07, -3.71, 5.91], [1.55, -7.74, 5.95], [1.6, -3.69, 5.98], [4.34, -1.6, 8.09], [7.43, -5.92, 8.0], [7.38, -1.72, 8.02], [10.22, -5.73, 8.04], [10.29, -1.81, 7.94], [12.98, -5.73, 8.02], [13.13, -1.68, 8.02], [1.49, -5.67, 7.96], [1.53, -1.62, 8.06], [4.27, -3.44, 10.07], [4.09, -7.56, 10.1], [7.4, -2.56, 10.67], [7.8, -8.12, 9.91], [10.35, -3.86, 9.98], [10.46, -7.76, 9.95], [13.04, -3.72, 9.99], [13.06, -7.72, 9.98], [1.47, -3.58, 9.99], [1.42, -7.64, 9.98], [6.65, -4.78, 10.13], [4.48, -5.66, 8.18]]}, "notes_on_the_results": {"doubts": ["For the Al interstitial, at the interface: in this narrow cell it can travel through its periodic image, by a closed row of displaced atoms or by leaving a part of itself behind, which is no lone defect's route. Such forms, and the hops whose proposed paths do so, were set aside. ", "For the Al interstitial, at the interface: its lowest form has an atom on another element's site, and might come apart.", "For the Al interstitial, at the interface: its route along [001] passes a form with an atom on another element's site, and such routes weren't sought systematically.", "For the Al interstitial, at the interface: its route along [1-10] passes a form with an atom on another element's site, and such routes weren't sought systematically.", "For the Al interstitial, at the interface: its highest hop along [001] moves 4 atoms at once, by 7.4 Å in all, in a cell only 8.1 Å wide, so its barrier may depend on that width.", "For the Al interstitial, in the perfect crystal: its lowest form has an atom on another element's site, and might come apart."]}, "run_times": ["search for forms and paths on the learned potential PET-MAD, 2 runs (233 atoms): 4,709 to 10,902 s each on 16 vCPUs (AMD EPYC, Intel Xeon).", "r²SCAN relaxations of forms, paths and saddles in the DFT code, 88 runs (129 to 233 atoms): 84 to 7,640 s each on 8 vCPUs (AMD EPYC, AMD EPYC 9755, Intel Xeon).", "search for forms and paths on the learned potential PET-MAD, 25 runs (129 to 233 atoms): 4 to 4,792 s each on 8 vCPUs (AMD EPYC, Intel Xeon).", "r²SCAN single point, with a search for lower electronic states, in the DFT code, 24 runs (233 atoms): 47 to 61 s each on one H100.", "PBEsol stresses of the perfect crystal, for its lattice, in the DFT code (2 atoms): 5 s on 16 vCPUs (AMD EPYC).", "PBEsol single point, with a search for lower electronic states, in the DFT code, 5 runs (233 atoms): 23 to 35 s each on one H100.", "RPBE stresses of the perfect crystal, for its lattice, in the DFT code (2 atoms): 7 s on 16 vCPUs (AMD EPYC).", "RPBE single point, with a search for lower electronic states, in the DFT code, 5 runs (233 atoms): 22 to 28 s each on one H100.", "r²SCAN single point, with a search for lower electronic states, in the DFT code, 8 runs (128 to 232 atoms): 28 to 51 s each on one H200.", "PBEsol single point, with a search for lower electronic states, in the DFT code, 4 runs (128 to 232 atoms): 16 to 26 s each on one H200.", "RPBE single point, with a search for lower electronic states, in the DFT code, 4 runs (128 to 232 atoms): 18 to 22 s each on one H200."]}